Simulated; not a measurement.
{"formula": "Gd2Ir2Be", "space_group": "Immm", "property": "magnetic ground state among collinear orders", "method": {"name": "r²SCAN", "program": "dft", "known_error": "On compounds whose moments are Gd's in our tests, it told rightly whether a magnet has a net moment or is an antiferromagnet in 74 of 88, and gave a net moment to 14 of the 68 antiferromagnets. Its competing phases and elements may have used any of our builds. Put on one zero, their energies agreed within 0.13 meV per atom in nine of ten, but about one magnetic run in fifty ended in another state."}, "notes": ["The moments are spins alone, and a site's is that within a sphere whose radius is about 0.4 of its atom's shortest bond.", "The values with spin–orbit coupling rest on a further run, with no atom moved and the spins started along c. All the others leave it out.", "r²SCAN can choose the wrong magnetic order in a metal."], "caution": "Some of these results are doubtful; see the notes after them.", "structure": {"cell": {"a": 3.784, "b": 5.803, "c": 8.691}, "sites": [["Gd", "4i", 0, 0, 0.3048], ["Ir", "4g", 0, 0.2436, 0], ["Be", "2b", 0, 0.5, 0.5]], "relaxed_in": "r²SCAN", "starting_structure": "a guess, made by putting other elements into another crystal's structure, and relaxing or resizing it with learned potentials"}, "values": {"magnetic_order": "ferromagnetic", "kind_of_order_is_decided_in_this_method": true, "net_moment_μB_per_formula_unit": 14.51, "magnetisation_T": 1.77, "site_moments_μB": {"Gd": 7.09, "Ir": -0.08}, "spin_polarisation_at_fermi_level_percent": -7, "with_spin_orbit": {"sizes_of_spin_moments_μB": {"Gd": 7.07}, "net_spin_moment_μB_per_formula_unit": 14.49}, "without_it_on_the_same_k_points": {"sizes_of_spin_moments_μB": {"Gd": 7.1}, "net_spin_moment_μB_per_formula_unit": 14.54}, "list_of_orders": [{"order": "parallel spins", "energy_meV_per_magnetic_atom": 0}, {"order": "spins opposed in all of the Gd–Gd pairs at 3.39 Å, half at 3.59 Å and none at 5.30 Å", "energy_meV_per_magnetic_atom": 0.9}, {"order": "spins opposed in all of the Gd–Gd pairs at 3.39 Å, half at 3.59 Å and all at 5.30 Å", "energy_meV_per_magnetic_atom": 6.0}, {"order": "spins opposed in none of the Gd–Gd pairs at 3.39 Å, half at 3.59 Å and all at 5.30 Å", "energy_meV_per_magnetic_atom": 8.6}]}, "ground_state": {"method": "r²SCAN", "program": "dft", "energy_above_hull_meV_per_atom": 0}, "notes_on_the_results": {"notes": ["By their coarse meshes of k-points, the list's energies can be several meV off.", "The polarisation is averaged over about 0.1 eV, and is negative since it favours the minority spin.", "This is the lowest state found from 11 collinear starts. The list's distances and energies, per Gd, are from rougher runs with fewer k-points, on the structure relaxed from parallel spins. With the two compared states relaxed and with the full k-points, the best other state lies 4.7 meV per Gd higher. The list leaves out further states, from +8.8 up."]}}